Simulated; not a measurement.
{"formula": "AuAsAt", "space_group": "P-1", "property": "band gap", "method": {"name": "HSE06, without phonons or spin–orbit coupling, but for the values that name the coupling", "program": "dft", "known_error": "We have no test against measurement on compounds of Po or At, and in our tests on 56 of Tl, Pb or Bi, HSE06 without spin–orbit coupling missed the measured gap by 0.5 eV on average, and was usually too wide."}, "notes": ["HSE06's band edges were sought on its k-mesh, at points where the ground state's bands lie at or near their edges, and where its own levels pointed to a narrower gap. So a place that symmetry doesn't fix is usually taken from those bands, and is only rough.", "The change that spin–orbit coupling makes to the gap is from HSE06 made self-consistent with it.", "In our tests on 16 gaps under 4 eV, HSE06 with the coupling was 0.2 eV narrower than measured on average, and it can be 1 eV narrower in an ionic crystal.", "Coordinates of k are in the reciprocal axes of the conventional cell.", "The remaining notes are on the crystal's structure and ground state.", "Nearly all the compounds of At from which the hull is built are copies of like elements' compounds, so a missing competing phase is likelier than usual.", "Spin–orbit coupling, left out unless a result names it, is strong in At. In our r²SCAN tests it raised four astatides' formation energies by 0.2 eV per At atom, lowered KAtF₄'s by as much, and narrowed the astatides' gaps by up to 0.9 eV."], "values": {"band_gap_eV": 0.84, "gap_type": "indirect", "valence_top_at": "near k = (0.05, −0.17, 0.17)", "conduction_bottom_at": "near k = (0.36, 0.01, −0.26)", "least_direct_gap_eV": 1.17, "least_direct_gap_at": "near k = (0.06, −0.18, 0.18)", "band_gap_with_spin_orbit_eV": 0.67, "least_direct_gap_with_spin_orbit_eV": 0.98}, "structure": {"cell": {"a": 4.24, "b": 4.671, "c": 9.948, "alpha": 79.8, "beta": 80.67, "gamma": 76.9}, "sites": [["Au", "2i", 0.1168, 0.3145, 0.3259], ["As", "2i", 0.2613, 0.6638, 0.4549], ["At", "2i", 0.2891, 0.813, 0.848]], "relaxed_in": "r²SCAN+rVV10", "starting_structure": "a guess, made by putting other elements into another crystal's structure, with its cell estimated from like compounds, by learned potentials and a fit to DFT's volumes"}, "ground_state": {"method": "r²SCAN+rVV10", "program": "dft", "energy_above_hull_meV_per_atom": 42, "band_gap_eV": 0.52, "band_gap_with_spin_orbit_eV": 0.39, "magnetic_order": "none"}, "notes_on_the_results": {"notes": ["The coupling changes the ground state's gap by at most a third, and on average narrows its direct gaps by under a third of the least one, so the bands are taken not to be inverted by it."]}, "run_times": {"this_property": ["HSE06 single point with band energies, 3 runs (6 atoms): from 15 s (36 k-points, bands at 10 k-points) to 39 s (50 k-points, bands at 12 k-points) on 16 vCPUs, summing to 91 s.", "HSE06+SOC single point with band energies (6 atoms, 50 k-points, bands at 4 k-points): 29 min on 16 vCPUs (AMD EPYC).", "Together these used 8.0 vCPU-hours."]}}